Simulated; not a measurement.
{"formula": "Sc8CoGa3", "space_group": "P6_3mc", "property": "Bader charges", "method": {"name": "r²SCAN, with Bader's analysis of the density", "program": "our DFT code", "known_error": "In our tests on over 100 crystals, our DFT code's and VASP's mean charges of an element differed by 0.01 e in the median, and by about 0.3 e at most, in perchlorates, where our DFT code's match a calculation with all the electrons."}, "notes": ["A Bader charge is not an oxidation state: in a salt it's usually smaller, and in an alloy it also counts how the atoms share the space.", "Our own script averages the atoms' charges, and gives any maximum of the density on a bond between two like atoms of a non-metal or metalloid to those atoms.", "Electrons between the atoms, as in an electride, count as an atom's unless the density has a maximum there."], "caution": "The crystal's structure or ground state is in some doubt; see the notes after the results.", "values": {"mean_charges_e": {"Sc": 1.31, "Co": -3.22, "Ga": -2.43}, "mean_basin_volumes_Å3": {"Sc": 13.3, "Co": 32.1, "Ga": 34.0}}, "structure": {"cell": {"a": 9.343, "c": 6.354}, "sites": [["Sc", "2a", 0, 0, 0], ["Sc", "2b", "1/3", "2/3", 0.1066], ["Sc", "6c", 0.1742, 0.8258, 0.7757], ["Sc", "6c", 0.4674, 0.5326, 0.4841], ["Co", "2b", "1/3", "2/3", 0.7155], ["Ga", "6c", 0.1638, 0.8362, 0.2382]], "relaxed_in": "r²SCAN", "starting_structure": "a guess, made by putting other elements into another crystal's structure, and relaxing or resizing it with learned potentials"}, "ground_state": {"method": "r²SCAN", "program": "our DFT code", "energy_above_hull_meV_per_atom": 0, "magnetic_order": "none"}, "notes_on_the_results": {"notes": ["The remaining notes are on the crystal's structure and ground state.", "The ground state's bands, in r²SCAN, touch or overlap only slightly, and that functional can close a real gap."]}, "run_times": {"this_property": ["Our DFT code, r²SCAN single point with Bader charges (24 atoms, 216 k-points): 54 s on 16 vCPUs (AMD EPYC)."]}}